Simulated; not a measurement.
{"material": "P6₃/mmc PtSb(10-10) on F-43m ZnS(100)", "family": "metals on semiconductors and insulators", "design": {"substrate": "ZnS", "film": "PtSb", "fit": 1}, "method": "One abrupt interface between two stoichiometric slabs in vacuum, at 0 K, with the film strained to the substrate. Indices are on the axes of each space group's standard setting. Each crystal was relaxed beforehand in r²SCAN+rVV10 in VASP. The learned potential PET-MAD ranked its faces and endings, and with D3 chose the arrangement, and but for magnetic metals and some other magnets set the film's thinning and inner displacements and each slab's far face, which DFT holds as they are. r²SCAN+rVV10 in our DFT code (PAW, 480 eV, dipole correction) relaxed up to 6 Å on each side of the interface, and the same atoms of each slab alone, for up to three pairs of endings. The values are those of the pair with the highest work of separation less the cost of its two cuts, which is the potential's less what the bare slabs gain in DFT. Band edges are those of the unstrained bulk crystals in HSE06, plus any spin–orbit shift from r²SCAN in VASP, lined up by the atoms' potentials in each slab's middle, and followed to the interface along any field there.", "check_against_measurements": {"summary": "The barriers were compared with published measurements on 249 pairs, whatever face was measured and with a pair's two barriers related by its measured gap, and were 0.45 eV off for electrons and 0.53 for holes (root mean square), with the largest misses on wide gaps. Their differences between two substrates under one metal beat predicting none, though for electrons only narrowly without the gaps of over 5 eV, but those between two metals on one substrate didn't: they were 0.44 eV off against 0.38, though 70% of those measured at 0.2 eV or more had the right sign. The works were compared with those of 62 pairs, mostly from liquid drops on ceramics or glass and then raised by 28% (the median by which the solid metals' calculated surface energies exceed their liquids' measured surface tensions), and were 0.76 J/m² too high on average, most of all on nitrides, SiC and diamond, and their differences were worse than predicting none (1.04 against 0.54 J/m²). The dipole is unchecked. Where two metals' barriers were calculated to differ by 0.65 eV or more, the measured difference was typically a third of that, so a ranking of metals is the calculation's, and may not hold in real contacts. The 25 electron barriers that were calculated at 0.6 eV or less, with 1.5 eV or more for holes, were 0.5 eV too low on average. About a fifth of the library was added after this comparison: most of its magnets, ordered alloys and semimetals, every crystal of over 24 atoms, and those with Pr, Nd or a noble gas. Eleven electron barriers with those metals, seven of them Cr's, were then 0.77 eV off, or 0.43 without Cr on BN, which was 2.2 eV too low. Three more were stopped unfinished.", "properties": {"electron barrier": {"bar": "missed, with an error in a change of substrate of 0.63 eV, against a bar of 0.40 and 1.31 for predicting no change", "least_change_taken_as_resolved": "0.65 eV"}, "hole barrier": {"bar": "missed, with an error in a change of substrate of 0.80 eV, against a bar of 0.40 and 1.71 for predicting no change", "least_change_taken_as_resolved": "0.8 eV"}}, "failed": {"a barrier's change between two metals on one substrate": "an error of 0.44 eV, against a bar of 0.40 and 0.38 for predicting no change", "work of separation": "an error in a change of 1.04 J/m², against a bar of 0.45 and 0.54 for predicting no change"}}, "known_limit": "Against measurements of liquid metals on crystals with a gap, this method's works of separation did worse than predicting no change. They are those of ideal, clean faces, and can be many times the measured ones, above all on diamond, SiC and nitrides. Our DFT code often warns that a k-mesh, which is shifted off Γ, lacks the crystal's symmetry. For 107 bulk crystals with that warning, the HSE06 gaps were within 0.1 eV of VASP's. Its effect on the slabs is untested.", "warnings": ["Nothing tests how far the two crystals would react in time, or whether this interface could be grown. Other faces, endings or oxygen contents can give very different values."], "caution": "Some of these results are doubtful; see the notes after them.", "substrate": {"formula": "ZnS", "space_group": "F-43m", "lattice_lengths_A": [5.37, 5.37, 5.37], "face": "(100)", "cells_in_the_ending": 2, "outer_planes_before_relaxing": "Zn, S₂ at 1.3 Å, Zn₂ at 2.7 Å", "on_the_relaxed_bare_face": "each element's outermost atom lies at a depth of 0.0 Å for Zn and 0.2 Å for S", "hse06_gap_eV": 3.4, "r2scan_rvv10_gap_without_spin_orbit_coupling_eV": 2.7, "spin_orbit_coupling_included": true, "bare_ionisation_energy_eV": 6.3, "bare_electron_affinity_eV": 2.9}, "film": {"formula": "PtSb", "space_group": "P6_3/mmc", "lattice_lengths_A": [4.16, 4.16, 5.52], "face": "(10-10)", "cells_in_the_ending": 1, "outer_planes_before_relaxing": "Sb, Pt₂ at 1.2 Å, Sb at 2.4 Å", "on_the_relaxed_bare_face": "each element's outermost atom lies at a depth of 0.0 Å for Sb and 1.3 Å for Pt", "note": "The lattice lengths are the unstrained crystal's, and the bare levels the strained film's.", "bare_work_function_eV": 4.59}, "fit": "4 cells of PtSb(10-10) on 6 of ZnS(100), with [0001] along [001], in 86.5 Å² and 148 atoms; the film is strained by −2.7% and −3.2% in the plane and +3.3% along its normal", "values": {"electron_barrier_eV": 1.87, "hole_barrier_eV": 1.53, "work_of_separation_J_per_m2": 0.76, "shortest_distance_across_A": 2.56, "interface_dipole_eV": -0.18}, "standard_errors": {}, "definitions": {"electron_barrier_eV": "The substrate's conduction edge less the Fermi level.", "hole_barrier_eV": "The Fermi level less the substrate's valence edge.", "work_of_separation_J_per_m2": "The energy to part the interface into two relaxed slabs, with the film still strained.", "shortest_distance_across_A": "The shortest distance between an atom of the substrate and one of the film.", "interface_dipole_eV": "How far joining raises the film's levels against the substrate's, from where a common vacuum level puts them."}, "search": ["the learned potential PET-MAD, with D3's dispersion, relaxed 32 placings of 2 pairs of endings, and has a work of separation of 0.77 J/m² for this one", "ZnS(100) is made neutral by a partly filled outer plane, and ends, before relaxing and in 2 cells of its face, in Zn, S₂ at 1.3 Å, Zn₂ at 2.7 Å", "PtSb ends, before relaxing and in one cell of its face, in Sb, Pt₂ at 1.2 Å, Sb at 2.4 Å"], "other_endings": ["in the same DFT with ZnS ending in S, Zn₂ at 1.3 Å, S₂ at 2.7 Å, which ranks 0.41 J/m² behind: electron barrier 1.30 eV, hole barrier 2.11 eV, dipole −1.39 eV and work of separation 0.64 J/m², with a bare ionisation energy of 8.08 eV for ZnS and Pt–S nearest across (its joined cell's furthest atom, of S, moved 0.51 Å)"], "bonding": "shortest distance across 2.56 Å (Pt–Zn, the film's atom first); contacts within 1.17 times their covalent radii and 0.7 Å of both atoms' shortest: Pt–Zn 6.9 per nm² at 2.56–2.80 Å, Sb–S 4.6 per nm² at 2.72–2.76 Å", "structure": {"cell_A": [[3.798, 3.798, 0.0], [-11.392, 11.392, 0.0], [0.0, 0.0, 46.08]], "symbols": "Zn S S Zn Zn S S Zn Zn S S Zn Zn S S Zn Zn S S Zn Zn S S Zn Zn S S Zn Zn S S Zn Zn S S Zn Zn S S Zn Zn S S Zn Zn S S Zn Zn S S Zn Zn S S Zn Zn S S Zn Zn S S Zn Zn S S Zn Zn S S Zn Zn S S Zn Zn S S Zn Zn S S Zn Sb Pt Pt Sb Sb Pt Pt Sb Sb Pt Pt Sb Sb Pt Pt Sb Sb Pt Pt Sb Sb Pt Pt Sb Sb Pt Pt Sb Sb Pt Pt Sb Sb Pt Pt Sb Sb Pt Pt Sb Sb Pt Pt Sb Sb Pt Pt Sb Sb Pt Pt Sb Sb Pt Pt Sb Sb Pt Pt Sb Sb Pt Pt Sb", "substrate_atoms": 84, "positions_from_the_learned_potential_A": [[1.89, 1.9, 6.95], [-0.21, 1.9, 7.15], [0.2, 5.7, 7.14], [3.8, 3.8, 8.53], [-0.0, 3.8, 8.53], [1.9, 3.78, 9.89], [-1.9, 3.82, 9.89], [1.9, 1.9, 11.25], [-1.9, 1.9, 11.23], [-0.0, 1.9, 12.57], [0.0, 5.7, 12.57], [-3.8, 3.8, 13.91], [0.0, 3.8, 13.91], [1.9, 3.8, 15.25], [-1.9, 3.8, 15.25], [1.9, 1.9, 16.6], [-1.9, 1.9, 16.6], [0.0, 1.9, 17.94], [0.0, 5.7, 17.94], [-3.79, 3.8, 19.27], [0.05, 3.8, 19.3], [1.93, 3.8, 20.71], [-1.88, 3.8, 20.59], [-1.86, 5.71, 21.88], [-1.89, 1.95, 22.0], [-0.03, 2.16, 23.4], [-0.04, 5.97, 23.23], [-0.39, 4.22, 24.61], [-1.9, 5.7, 6.95], [-4.01, 5.7, 7.15], [-3.59, 9.5, 7.14], [-0.0, 7.6, 8.53], [-3.8, 7.6, 8.53], [-1.9, 7.58, 9.89], [-5.7, 7.61, 9.89], [-1.9, 5.7, 11.25], [-5.7, 5.7, 11.23], [-3.8, 5.7, 12.57], [-3.8, 9.49, 12.57], [-7.6, 7.6, 13.91], [-3.8, 7.6, 13.91], [-1.9, 7.6, 15.25], [-5.7, 7.6, 15.25], [-1.9, 5.7, 16.6], [-1.9, 9.49, 16.6], [-3.8, 5.7, 17.94], [-3.8, 9.49, 17.94], [-3.8, 11.39, 19.27], [-3.79, 7.6, 19.25], [-1.9, 7.62, 20.58], [-5.68, 7.56, 20.58], [-5.72, 9.47, 21.87], [-1.9, 9.49, 21.95], [-3.77, 5.73, 23.26], [-3.82, 9.47, 23.25], [-3.8, 7.61, 24.57], [-5.7, 9.5, 6.95], [-7.81, 9.5, 7.15], [-7.39, 13.29, 7.14], [-3.8, 11.39, 8.53], [-7.6, 11.4, 8.53], [-5.7, 11.38, 9.89], [-9.5, 11.41, 9.89], [-5.7, 9.5, 11.25], [-9.49, 9.49, 11.23], [-7.6, 9.49, 12.57], [-7.6, 13.29, 12.57], [-7.6, 15.19, 13.91], [-7.6, 11.39, 13.91], [-5.7, 11.39, 15.25], [-9.49, 11.39, 15.25], [-5.7, 9.49, 16.6], [-5.7, 13.29, 16.6], [-7.6, 9.49, 17.94], [-7.6, 13.29, 17.94], [-11.39, 11.39, 19.31], [-7.64, 11.39, 19.3], [-5.71, 11.38, 20.58], [-9.52, 11.39, 20.71], [-9.48, 13.29, 22.09], [-5.7, 13.23, 22.0], [-7.54, 9.24, 23.24], [-7.56, 13.03, 23.41], [-7.18, 11.0, 24.62], [1.92, 1.92, 39.13], [-0.45, 2.4, 37.84], [1.44, 4.29, 37.84], [-2.82, 2.88, 36.67], [0.5, 3.35, 35.48], [-1.87, 3.83, 34.22], [0.03, 5.73, 34.23], [-1.4, 1.45, 32.95], [1.93, 1.93, 31.8], [-0.45, 2.42, 30.53], [1.44, 4.32, 30.55], [-2.82, 2.9, 29.25], [0.48, 3.35, 28.12], [0.95, 1.0, 27.0], [-8.49, 14.24, 27.0], [2.43, 5.12, 25.63], [-0.92, 4.77, 39.13], [-3.3, 5.25, 37.84], [-1.4, 7.14, 37.84], [-5.67, 5.72, 36.67], [-2.35, 6.2, 35.48], [-4.72, 6.68, 34.22], [-2.82, 8.58, 34.23], [-4.24, 4.3, 32.95], [-0.92, 4.78, 31.8], [-3.31, 5.26, 30.51], [-1.41, 7.15, 30.5], [-5.67, 5.72, 29.22], [-2.4, 6.14, 28.04], [-1.84, 3.78, 26.68], [0.02, 5.7, 26.95], [-4.21, 4.25, 25.51], [-3.77, 7.62, 39.13], [-6.15, 8.1, 37.84], [-4.25, 9.99, 37.84], [-8.52, 8.57, 36.67], [-5.2, 9.05, 35.48], [-7.57, 9.52, 34.22], [-5.67, 11.42, 34.23], [-7.09, 7.15, 32.95], [-3.77, 7.63, 31.8], [-6.14, 8.1, 30.51], [-4.24, 9.99, 30.51], [-8.52, 8.55, 29.25], [-5.15, 9.1, 28.04], [-4.74, 6.68, 26.78], [-2.81, 8.55, 26.76], [-7.14, 7.19, 25.49], [-6.62, 10.47, 39.13], [-8.99, 10.95, 37.84], [-7.1, 12.84, 37.84], [0.03, 0.03, 36.67], [-8.04, 11.89, 35.48], [0.98, 0.98, 34.22], [2.88, 2.88, 34.23], [-9.94, 10.0, 32.95], [-6.62, 10.47, 31.8], [-8.98, 10.93, 30.55], [-7.08, 12.83, 30.53], [0.03, 0.03, 29.34], [-8.02, 11.89, 28.12], [-7.57, 9.55, 26.95], [-5.71, 11.46, 26.68], [-9.98, 10.11, 25.63]], "relaxed_positions_A": [[1.89, 1.9, 6.95], [-0.21, 1.9, 7.15], [0.2, 5.7, 7.14], [3.8, 3.8, 8.53], [-0.0, 3.8, 8.53], [1.9, 3.78, 9.89], [-1.9, 3.82, 9.89], [1.9, 1.9, 11.25], [-1.9, 1.9, 11.23], [0.0, 1.9, 12.57], [0.0, 5.7, 12.57], [-3.8, 3.8, 13.91], [0.0, 3.8, 13.91], [1.9, 3.8, 15.25], [-1.9, 3.8, 15.25], [1.9, 1.9, 16.6], [-1.9, 1.9, 16.6], [0.0, 1.9, 17.94], [0.0, 5.7, 17.94], [-3.79, 3.8, 19.26], [0.06, 3.8, 19.3], [1.93, 3.8, 20.71], [-1.88, 3.82, 20.57], [-1.87, 5.72, 21.88], [-1.9, 1.97, 21.98], [-0.04, 2.19, 23.4], [-0.05, 5.99, 23.23], [-0.36, 4.24, 24.62], [-1.9, 5.7, 6.95], [-4.01, 5.7, 7.15], [-3.59, 9.5, 7.14], [-0.0, 7.6, 8.53], [-3.8, 7.6, 8.53], [-1.9, 7.58, 9.89], [-5.7, 7.61, 9.89], [-1.9, 5.7, 11.25], [-5.7, 5.7, 11.23], [-3.8, 5.7, 12.57], [-3.8, 9.49, 12.57], [-7.6, 7.6, 13.91], [-3.8, 7.6, 13.91], [-1.9, 7.6, 15.25], [-5.7, 7.6, 15.25], [-1.9, 5.7, 16.6], [-1.9, 9.49, 16.6], [-3.8, 5.7, 17.94], [-3.8, 9.49, 17.94], [-3.8, 11.39, 19.26], [-3.79, 7.6, 19.25], [-1.91, 7.62, 20.57], [-5.68, 7.57, 20.57], [-5.71, 9.48, 21.87], [-1.89, 9.5, 21.93], [-3.78, 5.74, 23.25], [-3.81, 9.48, 23.25], [-3.79, 7.61, 24.58], [-5.7, 9.5, 6.95], [-7.81, 9.5, 7.15], [-7.39, 13.29, 7.14], [-3.8, 11.39, 8.53], [-7.6, 11.4, 8.53], [-5.7, 11.38, 9.89], [-9.5, 11.41, 9.89], [-5.7, 9.5, 11.25], [-9.49, 9.49, 11.23], [-7.6, 9.49, 12.57], [-7.6, 13.29, 12.57], [-7.6, 15.19, 13.91], [-7.6, 11.39, 13.91], [-5.7, 11.39, 15.25], [-9.49, 11.39, 15.25], [-5.7, 9.49, 16.6], [-5.7, 13.29, 16.6], [-7.6, 9.49, 17.94], [-7.6, 13.29, 17.94], [-11.39, 11.39, 19.31], [-7.64, 11.39, 19.3], [-5.71, 11.38, 20.57], [-9.52, 11.39, 20.71], [-9.48, 13.29, 22.1], [-5.69, 13.22, 21.99], [-7.53, 9.22, 23.23], [-7.54, 13.02, 23.4], [-7.2, 10.98, 24.62], [1.92, 1.92, 39.17], [-0.46, 2.4, 37.87], [1.44, 4.29, 37.88], [-2.83, 2.87, 36.71], [0.49, 3.34, 35.51], [-1.88, 3.82, 34.26], [0.02, 5.72, 34.26], [-1.4, 1.45, 32.98], [1.92, 1.92, 31.84], [-0.46, 2.41, 30.55], [1.45, 4.31, 30.59], [-2.82, 2.9, 29.25], [0.47, 3.35, 28.15], [0.95, 1.0, 27.01], [-8.5, 14.23, 27.01], [2.44, 5.11, 25.64], [-0.93, 4.76, 39.17], [-3.3, 5.25, 37.87], [-1.41, 7.14, 37.88], [-5.68, 5.72, 36.71], [-2.35, 6.19, 35.51], [-4.73, 6.67, 34.26], [-2.83, 8.57, 34.26], [-4.25, 4.3, 32.98], [-0.93, 4.77, 31.84], [-3.31, 5.26, 30.53], [-1.41, 7.15, 30.54], [-5.68, 5.72, 29.22], [-2.4, 6.14, 28.05], [-1.83, 3.76, 26.66], [0.02, 5.69, 26.98], [-4.21, 4.23, 25.48], [-3.78, 7.61, 39.17], [-6.15, 8.09, 37.87], [-4.26, 9.98, 37.88], [-8.52, 8.57, 36.71], [-5.2, 9.04, 35.51], [-7.57, 9.52, 34.26], [-5.67, 11.42, 34.26], [-7.1, 7.14, 32.98], [-3.78, 7.62, 31.84], [-6.15, 8.09, 30.54], [-4.24, 9.98, 30.52], [-8.53, 8.53, 29.25], [-5.15, 9.09, 28.05], [-4.75, 6.68, 26.79], [-2.8, 8.55, 26.78], [-7.15, 7.2, 25.47], [-6.63, 10.46, 39.17], [-9.0, 10.94, 37.87], [-7.11, 12.83, 37.88], [0.02, 0.02, 36.71], [-8.05, 11.89, 35.51], [0.97, 0.97, 34.26], [2.87, 2.87, 34.26], [-9.95, 9.99, 32.98], [-6.62, 10.47, 31.84], [-8.99, 10.92, 30.59], [-7.09, 12.83, 30.55], [0.02, 0.02, 29.35], [-8.02, 11.89, 28.15], [-7.58, 9.54, 26.98], [-5.72, 11.47, 26.65], [-9.99, 10.12, 25.64]], "largest_force_eV_per_A": 0.032}, "notes_on_the_results": {"warnings": ["ZnS's bare levels, and so the dipole, are those of its partly filled plane, and may be far from a real surface's. So may the line-up, where the crystals hardly bond."]}, "run_times": ["structure search with the learned potential PET-MAD and D3 (148 atoms): 263 s on 16 vCPUs (Intel Xeon).", "r²SCAN+rVV10 potentials and edges of a bulk crystal in our DFT code (2 atoms): 4 s on 16 vCPUs (AMD EPYC).", "HSE06 band edges of a bulk crystal in our DFT code (2 atoms): 9 s on 16 vCPUs (Intel Xeon).", "r²SCAN+rVV10 relaxation of a slab in our DFT code, 5 runs (64 to 148 atoms): 56 to 658 s each on 16 vCPUs (AMD EPYC).", "r²SCAN+rVV10 single point of a slab in our DFT code, 5 runs (64 to 148 atoms): 59 to 454 s each on 16 vCPUs (AMD EPYC)."]}